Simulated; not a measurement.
{"formula": "YPt3As", "space_group": "I4mm", "property": "Bader charges", "method": {"name": "r²SCAN, with Bader's analysis of the density", "program": "our DFT code", "known_error": "In our tests on over 100 crystals, our DFT code's and VASP's mean charges of an element differed by 0.01 e in the median, and by about 0.3 e at most, in perchlorates, where our DFT code's match a calculation with all the electrons."}, "notes": ["Sites are numbered by element in the order of the structure's list, and are given only where an element's atoms differ by 0.05 e or more.", "A Bader charge is not an oxidation state: in a salt it's usually smaller, and in an alloy it also counts how the atoms share the space.", "Our own script averages the atoms' charges, and gives any maximum of the density on a bond between two like atoms of a non-metal or metalloid to those atoms.", "Electrons between the atoms, as in an electride, count as an atom's unless the density has a maximum there.", "The values leave out spin–orbit coupling."], "values": {"mean_charges_e": {"Y": 1.89, "Pt": -0.67, "As": 0.11}, "charges_of_unlike_sites_e": {"Pt1": -1.0, "Pt2": -0.5}, "mean_basin_volumes_Å3": {"Y": 14.8, "Pt": 20.3, "As": 15.5}}, "structure": {"cell": {"a": 4.028, "c": 11.259}, "sites": [["Y", "2a", 0, 0, 0], ["Pt", "2a", 0, 0, 0.4208], ["Pt", "4b", 0, 0.5, 0.2532], ["As", "2a", 0, 0, 0.6281]], "relaxed_in": "r²SCAN", "starting_structure": "a guess, made by putting other elements into a known structure and scaling its cell"}, "ground_state": {"method": "r²SCAN", "program": "our DFT code", "energy_above_hull_meV_per_atom": 68, "magnetic_order": "none"}, "run_times": {"this_property": ["Our DFT code, r²SCAN single point with Bader charges (5 atoms, 864 k-points): 23 s on 4 vCPUs (AMD EPYC)."]}}